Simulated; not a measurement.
{"title": "Ordered monolayers of R–PO(OH)₂ (R = ethyl) on bare anatase TiO₂(101)", "method": "Plane-wave PAW DFT in VASP 6.6.1, at 0 K with no vibrations. rev-vdW-DF2 relaxed the structures, and r²SCAN+rVV10, optB88-vdW and BEEF-vdW are single points on those. The three vdW-DFs use VASP's recommended PAW datasets at 500 eV, and r²SCAN+rVV10 harder ones at 600 eV. The single points have real-space projectors, a dipole correction and on a metal a finer mesh of k-points than the relaxations. Smearing is Gaussian, of 0.15 eV on a metal and otherwise 0.03, and energies are extrapolated to none. At each density, rigid molecules with extended chains were packed from random starts, the learned potential PET-MAD-S with D3 relaxed and varied the best of those, and DFT relaxed the lowest few. The free molecule is the lowest of up to four conformers, with its chain extended. A second search on the potential began from the lowest arrangements of the heads and their protons that it had found with ethyl tails.", "known_errors": "This kind of calculation missed our marks against measured monolayers, each of which was compared at its measured density, or else at the one with the lowest energy per molecule. For 33 layers the change of work function was off by 0.5 to 0.6 eV (69 to 87%, by the functional), mostly too negative, which is about as poor as guessing one value. Only 8 of those were measured from a clean face, and there rev-vdW-DF2 was off by 0.4 eV (56%). The tilts of 22 were off by 23° (109%), mostly too large. The thicknesses of 13 were off by 18%, and the densities of 18 by 19%, both mostly too small. The energies are unchecked. A second, harder search of 55 random layers found a packing over 0.1 eV lower for 3 of them, by up to 0.3 eV (16%). It moved their changes of work function, which depend strongly on the packing, by about 0.14 eV (12%) on average, and by up to 1.6 eV. Finer k-points moved 16 layers' energies by at most 0.02 eV (0.3% on average). The layer is a perfect crystal with at most three molecules in its cell, on a flat face. So small a cell can space the heads unevenly, which overstates a layer's crowding. A real layer has disordered chains, domains and pinholes, and may rebuild the face, as thiolates do on Cu, Ag and Au by binding adatoms. The search started from the stated form of the head, with acidic protons free to move, so another form may be lower. No barrier to forming the layer, or to its falling apart, was calculated. The energies leave out the entropy that a gas loses on binding, and any solvent, so they don't by themselves say which density forms. ", "face": {"name": "bare anatase TiO₂(101)", "made": "The slab was cut from the bulk crystal, with 4 corrugated layers, of which the lowest is held. Its back is bare and relaxed. It keeps the lattice constants of r²SCAN+rVV10, and was relaxed again in each layer's own cell."}, "molecule": {"formula": "C₂H₇O₃P", "smiles": "OP(=O)(O)CC", "R": "ethyl"}, "equation": "R–PO(OH)₂ → RPO₃H* + H*", "notation": "* marks what is on the face, and a negative energy is downhill from the clean face and the gas. The H* is on one of the face's anions. A tilt is from the face's normal, and the thickness runs from the clean face's highest atom to each molecule's highest, both other than H, and is averaged over the cell's molecules. The change of work function is that of the vacuum level over the face, against that under the slab. It leaves out band bending.", "layers": [{"molecules_per_nm²": 5.17, "area_per_molecule_Å²": 19.3, "molecules_in_the_cell": 2, "k_points": "3×3", "energy_of_the_equation_per_molecule_eV": {"rev-vdW-DF2": -1.96, "r²SCAN+rVV10": -2.19, "optB88-vdW": -2.19, "BEEF-vdW": -1.34}, "energy_per_area_in_rev-vdW-DF2_eV_per_nm²": -10.2, "change_of_work_function_eV": {"rev-vdW-DF2": -1.58, "r²SCAN+rVV10": -1.57, "optB88-vdW": -1.58, "BEEF-vdW": -1.53}, "thickness_Å": 5.2, "each_molecule's_bonds_to_the_face_Å": ["O–Ti 2.10", "O–Ti 2.01"], "packings_relaxed_with_the_potential": 479, "DFT's_other_packings_above_it_eV_per_molecule": [0.03, 0.03], "notes_on_the_results": {"doubts": ["Protons moved as it relaxed. In each cell the molecules have given 1 to the face, where by the equation they give 2. The values are of the relaxed structure."]}}, {"molecules_per_nm²": 3.45, "area_per_molecule_Å²": 29.0, "molecules_in_the_cell": 2, "k_points": "2×3", "energy_of_the_equation_per_molecule_eV": {"rev-vdW-DF2": -2.29, "r²SCAN+rVV10": -2.52, "optB88-vdW": -2.5, "BEEF-vdW": -1.78}, "energy_per_area_in_rev-vdW-DF2_eV_per_nm²": -7.9, "change_of_work_function_eV": {"rev-vdW-DF2": -1.52, "r²SCAN+rVV10": -1.49, "optB88-vdW": -1.52, "BEEF-vdW": -1.43}, "thickness_Å": 4.2, "each_molecule's_bonds_to_the_face_Å": ["O–Ti 1.94", "O–Ti 2.01, O–Ti 2.05"], "packings_relaxed_with_the_potential": 480, "DFT's_other_packings_above_it_eV_per_molecule": [0.0, 0.04]}, {"molecules_per_nm²": 2.58, "area_per_molecule_Å²": 38.7, "molecules_in_the_cell": 1, "k_points": "3×3", "energy_of_the_equation_per_molecule_eV": {"rev-vdW-DF2": -2.32, "r²SCAN+rVV10": -2.63, "optB88-vdW": -2.52, "BEEF-vdW": -1.73}, "energy_per_area_in_rev-vdW-DF2_eV_per_nm²": -6.0, "change_of_work_function_eV": {"rev-vdW-DF2": -1.6, "r²SCAN+rVV10": -1.59, "optB88-vdW": -1.6, "BEEF-vdW": -1.52}, "thickness_Å": 4.3, "each_molecule's_bonds_to_the_face_Å": ["O–Ti 2.03, O–Ti 2.05"], "packings_relaxed_with_the_potential": 225, "DFT's_other_packings_above_it_eV_per_molecule": [0.0, 0.02]}], "between_the_densities": {"molecules_per_nm²_with_the_lowest_energy_per_molecule": {"rev-vdW-DF2": 2.58, "r²SCAN+rVV10": 2.58, "optB88-vdW": 2.58, "BEEF-vdW": 3.45}, "one_density_is_within_0.05_eV_of_the_lowest_in_every_method": false, "energy_of_each_added_molecule_eV": {"from 2.58 to 3.45 per nm²": {"rev-vdW-DF2": -2.2, "r²SCAN+rVV10": -2.2, "optB88-vdW": -2.5, "BEEF-vdW": -1.9}, "from 3.45 to 5.17 per nm²": {"rev-vdW-DF2": -1.3, "r²SCAN+rVV10": -1.5, "optB88-vdW": -1.6, "BEEF-vdW": -0.4}}, "note": "An added molecule's energy is a small difference between two layers, which magnifies their errors several times."}, "structure_of_one_layer": {"molecules_per_nm²": 5.17, "cell_Å": [[1.888, 5.124, 0.0], [-7.55, 0.0, 0.0], [0.0, 0.0, 36.0]], "atoms_Å": ["O -3.78 1.53 1.00 held", "Ti -3.78 3.12 1.88 held", "O -5.66 3.63 1.66 held", "O -3.78 5.08 2.40 held", "Ti -3.78 0.34 2.41 held", "O -3.78 2.17 3.38 held", "O -5.66 5.03 4.48", "Ti 0.00 1.66 5.32", "O -5.66 2.07 5.40", "O 0.00 3.57 5.98", "Ti -5.66 3.93 6.07", "O 0.00 0.63 6.89", "O -5.67 3.55 8.04", "Ti 0.00 0.24 8.81", "O -5.66 0.63 8.92", "O 0.01 2.10 9.56", "Ti -5.65 2.48 9.65", "O -5.62 4.31 10.41", "O -5.63 2.13 11.62", "Ti -5.66 4.03 12.32", "O 0.01 4.36 12.41", "O 0.01 0.73 13.03", "Ti -5.65 1.12 13.21", "O -5.65 2.93 13.95", "O -0.00 1.53 1.00 held", "Ti -0.00 3.12 1.88 held", "O -1.89 3.63 1.66 held", "O -0.00 5.08 2.40 held", "Ti -0.00 0.34 2.41 held", "O -0.00 2.17 3.38 held", "O -1.89 5.03 4.48", "Ti -3.77 1.65 5.33", "O -1.89 2.07 5.39", "O -3.77 3.57 5.99", "Ti -1.89 3.94 6.08", "O -3.77 0.63 6.89", "O -1.87 3.55 8.04", "Ti -3.77 0.22 8.83", "O -1.88 0.62 8.94", "O -3.77 2.10 9.52", "Ti -1.89 2.49 9.67", "O -1.91 4.31 10.42", "O -1.92 2.12 11.59", "Ti -1.86 3.95 12.39", "O -3.75 4.38 12.51", "O -3.77 0.68 13.23", "Ti -1.88 1.14 13.25", "O -1.84 2.88 13.95", "O -6.25 -1.73 16.13", "P -5.41 -0.44 16.24", "O -5.87 0.65 15.25", "O -3.90 -0.80 16.05", "C -5.46 0.22 17.92", "C -5.26 -0.86 19.00", "H -3.71 -1.39 15.22", "H -6.41 0.74 18.05", "H -4.66 0.98 17.98", "H -6.06 -1.61 18.97", "H -5.27 -0.39 20.00", "H -4.30 -1.38 18.88", "O -0.32 1.87 16.60", "P -1.57 0.89 16.53", "O -1.69 0.37 15.10", "O -2.77 1.68 17.10", "C -1.34 -0.43 17.73", "C -1.33 0.07 19.18", "H -3.41 2.32 16.57", "H -0.42 -0.97 17.46", "H -2.17 -1.14 17.56", "H -0.56 0.84 19.35", "H -1.14 -0.77 19.86", "H -2.30 0.51 19.45", "H -5.19 3.15 14.84", "H 0.43 1.57 16.00"]}, "run_times": ["rev-vdW-DF2 relaxation of a molecule in VASP, with the learned potential PET-MAD-S choosing the steps, 4 runs (13 atoms): 267 to 463 s each on 32 vCPUs (AMD EPYC, Intel Xeon).", "single points of a molecule in VASP, in rev-vdW-DF2, optB88-vdW, BEEF-vdW (13 atoms): 203 s on 32 vCPUs (Intel Xeon).", "single points of a molecule in VASP, in r²SCAN+rVV10 (13 atoms): 279 s on 32 vCPUs (AMD EPYC).", "search over packings with the learned potential PET-MAD-S and D3, 18 runs (74 to 98 atoms): 620 to 2,458 s each on 32 vCPUs (AMD EPYC, Intel Xeon).", "rev-vdW-DF2 relaxation in VASP, with the learned potential PET-MAD-S choosing the steps, 12 runs (61 to 98 atoms): 436 to 977 s each on 32 vCPUs (AMD EPYC, Intel Xeon).", "rev-vdW-DF2 relaxation in VASP, with the learned potential PET-MAD-S choosing the steps, 3 runs (48 atoms): 684 to 846 s each on 16 vCPUs (AMD EPYC, Intel Xeon).", "single points in VASP, in rev-vdW-DF2, optB88-vdW, BEEF-vdW, 4 runs (61 to 98 atoms): 461 to 855 s each on 32 vCPUs (AMD EPYC).", "single points in VASP, in r²SCAN+rVV10, 5 runs (48 to 98 atoms): 607 to 2,084 s each on 32 vCPUs (AMD EPYC, Intel Xeon).", "single points in VASP, in rev-vdW-DF2, with spin, 3 runs (61 to 98 atoms): 422 to 1,244 s each on 32 vCPUs (AMD EPYC).", "single points in VASP, in rev-vdW-DF2, optB88-vdW, BEEF-vdW (48 atoms): 740 s on 16 vCPUs (AMD EPYC).", "search over packings with the learned potential PET-MAD-S and D3, 9 runs (61 atoms): 234 to 607 s each on 16 vCPUs (AMD EPYC, Intel Xeon)."]}